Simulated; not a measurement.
{"formula": "Cu6Ge5", "space_group": "C2/c", "property": "Bader charges", "method": {"name": "r²SCAN, with Bader's analysis of the density", "program": "our DFT code", "known_error": "In our tests on over 100 crystals, our DFT code's and VASP's mean charges of an element differed by 0.01 e in the median, and by about 0.3 e at most, in perchlorates, where our DFT code's match a calculation with all the electrons."}, "notes": ["Sites are numbered by element in the order of the structure's list, and are given only where an element's atoms differ by 0.05 e or more.", "A Bader charge is not an oxidation state: in a salt it's usually smaller, and in an alloy it also counts how the atoms share the space.", "Our own script averages the atoms' charges, and gives any maximum of the density on a bond between two like atoms of a non-metal or metalloid to those atoms.", "Electrons between the atoms, as in an electride, count as an atom's unless the density has a maximum there."], "values": {"mean_charges_e": {"Cu": -0.03, "Ge": 0.04}, "charges_of_unlike_sites_e": {"Cu1": 0.0, "Cu2": -0.03, "Cu3": -0.02, "Cu4": -0.06}, "mean_basin_volumes_Å3": {"Cu": 12.3, "Ge": 17.7}}, "structure": {"cell": {"a": 10.584, "b": 6.786, "c": 9.2, "beta": 100.39}, "sites": [["Cu", "4a", 0, 0, 0], ["Cu", "4e", 0, 0.1635, 0.25], ["Cu", "8f", 0.1014, 0.4884, 0.2011], ["Cu", "8f", 0.1972, 0.009, 0.8959], ["Ge", "4e", 0, 0.8035, 0.25], ["Ge", "8f", 0.1129, 0.3352, 0.4685], ["Ge", "8f", 0.2121, 0.16, 0.1449]], "relaxed_in": "r²SCAN", "starting_structure": "a guess, made by putting other elements into another crystal's structure, and relaxing or resizing it with learned potentials"}, "ground_state": {"method": "r²SCAN", "program": "our DFT code", "energy_above_hull_meV_per_atom": 107, "magnetic_order": "none"}, "run_times": {"this_property": ["Our DFT code, r²SCAN single point with Bader charges (22 atoms, 288 k-points): 44 s on 16 vCPUs (AMD EPYC)."]}}